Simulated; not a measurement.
{"formula": "Ba2Ir4Si5", "space_group": "Cmcm", "property": "Bader charges", "method": {"name": "r²SCAN, with Bader's analysis of the density", "program": "our DFT code", "known_error": "In our tests on over 100 crystals, our DFT code's and VASP's mean charges of an element differed by 0.01 e in the median, and by about 0.3 e at most, in perchlorates, where our DFT code's match a calculation with all the electrons."}, "notes": ["Sites are numbered by element in the order of the structure's list, and are given only where an element's atoms differ by 0.05 e or more.", "A Bader charge is not an oxidation state: in a salt it's usually smaller, and in an alloy it also counts how the atoms share the space.", "Our own script averages the atoms' charges, and gives any maximum of the density on a bond between two like atoms of a non-metal or metalloid to those atoms.", "The values leave out spin–orbit coupling.", "The remaining notes are on the crystal's structure and ground state.", "In an intermetallic compound, boride, carbide or silicide of a transition metal, the gap in r²SCAN can be too wide as well as too narrow."], "structure": {"cell": {"a": 11.123, "b": 6.621, "c": 11.364}, "sites": [["Ba", "8e", 0.2033, 0, 0], ["Ir", "8f", 0, 0.3038, 0.1328], ["Ir", "8g", 0.1232, 0.649, 0.25], ["Si", "4c", 0, 0.975, 0.25], ["Si", "8f", 0, 0.3457, 0.5725], ["Si", "8g", 0.1881, 0.2975, 0.25]], "relaxed_in": "r²SCAN", "starting_structure": "a guess, made by putting other elements into another crystal's structure, and relaxing or resizing it with learned potentials"}, "values": {"mean_charges_e": {"Ba": 1.26, "Ir": -1.62, "Si": 0.8}, "charges_of_unlike_sites_e": {"Ir1": -1.56, "Ir2": -1.69, "Si1": 0.48, "Si2": 0.87, "Si3": 0.89}, "mean_basin_volumes_Å3": {"Ba": 23.5, "Ir": 23.5, "Si": 13.6}}, "ground_state": {"method": "r²SCAN", "program": "our DFT code", "energy_above_hull_meV_per_atom": 42, "magnetic_order": "none"}, "run_times": {"this_property": ["Our DFT code, r²SCAN single point with Bader charges (22 atoms, 108 k-points): 23 s on 16 vCPUs (AMD EPYC)."]}}